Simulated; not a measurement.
{"formula": "FrTcF8", "space_group": "P4/nmm", "property": "orbital make-up of the electronic states", "method": {"name": "r²SCAN, with Löwdin's projections of the states", "program": "our DFT code", "known_error": "In our tests on 61 crystals, our DFT code and VASP agreed within 0.05 eV on a centre and 1 point on a share nine times in ten, but another choice of orbitals often changes a share by 10 to 60% of itself, and typically moves a centre by 0.1 eV, or by 0.3 for an early metal's d and 0.7 for a metal's p."}, "notes": ["Our DFT code projects the states on free atoms' orbitals, made orthogonal by Löwdin's method, and our own script averages over energy, so counts and shares are approximate.", "A shell's centre is the mean energy of the middle 80% of its filled states, over all its element's atoms, and its marks are the means around their 10% and 90% points. Its count includes its share of the bonds, so a formally empty shell has one too.", "What a shell has below the lowest energy that is counted, as in the 2s bands of N, O and F, is left out, so its count can be short.", "Energies are from the valence-band top, and states are counted down to −12 eV. A shell may have gaps between its marks, so its centre is a mean and needn't be a level. Weight in a distant band can pull a mark far out, and the centre too.", "The shares of the highest filled and the lowest empty state are means over any states that are degenerate with them. Those within 0.3 eV can differ, since a flatter band nearby can outweigh that state.", "The rest of the states lies in shells that aren't named, such as most elements' outer s, or in no orbital, as between the atoms. Most metals' empty p shells aren't projected on, so their neighbours' counts and shares take in part of that weight.", "The values leave out spin–orbit coupling.", "The remaining notes are on the crystal's structure and ground state.", "Nearly all the compounds of Fr from which the hull is built are copies of like elements' compounds, so a missing competing phase is likelier than usual.", "The gap of a halide in r²SCAN is typically 25 to 35% too narrow, by our tests."], "values": {"filled_shells": {"Tc 4d": {"electrons_per_atom": 3.8, "centre_eV": -5.37, "lower_mark_eV": -5.6, "upper_mark_eV": -4.6}, "F 2p": {"electrons_per_atom": 5.4, "centre_eV": -2.07, "lower_mark_eV": -5.1, "upper_mark_eV": -0.4}}, "shares_within_0.3_eV_of_the_valence_band_top_percent": {"F 2p": 99, "the rest": 1}, "shares_within_0.3_eV_of_the_conduction_band_bottom_percent": {"Tc 4d": 57, "F 2p": 41, "the rest": 2}, "shares_of_the_highest_filled_state_percent": {"F 2p": 99, "the rest": 1}, "shares_of_the_lowest_empty_state_percent": {"Tc 4d": 58, "F 2p": 40, "the rest": 3}}, "structure": {"origin_choice": 2, "cell": {"a": 8.024, "c": 5.091}, "sites": [["Fr", "2a", 0.75, 0.25, 0], ["Tc", "2c", 0.25, 0.25, 0.3813], ["F", "8i", 0.25, 0.0506, 0.5789], ["F", "8j", 0.1095, 0.1095, 0.177]], "relaxed_in": "r²SCAN", "starting_structure": "a guess, made by putting other elements into another crystal's structure, with its cell estimated from like compounds, by learned potentials and a fit to DFT's volumes"}, "ground_state": {"method": "r²SCAN", "program": "our DFT code", "energy_above_hull_meV_per_atom": 0, "magnetic_order": "none"}, "run_times": {"this_property": ["Our DFT code, r²SCAN single point with density of states (20 atoms, 45 k-points, 539-point k-mesh for the density of states): 22 s on 16 vCPUs (Intel Xeon)."]}}